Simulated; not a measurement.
{"material": "amorphous Mg₅₄Al₃₆Si₁₀ oxide", "family": "silicate, aluminate and oxynitride glasses", "design": {"Al": 36, "Mg": 54, "Sr": 0, "La": 0, "Y": 0, "Sc": 0, "Ta": 0, "Ti": 0, "nitrogen": 0}, "nominal_atomic_percent": {"Mg": 23.68, "Al": 15.79, "Si": 4.39, "O": 56.14}, "method": "One small cell of this glass, which a learned potential quenched from the melt. r²SCAN in the DFT code relaxed the atoms without spin, in a cell whose volume the potential had set, and HSE06 was run on the result. A gap lies between a cell's highest filled and lowest empty levels at Γ, so tail and defect states count. The formation energy is from the elements' crystals and O₂ and N₂ molecules, with no correction. The quench is many orders of magnitude faster than any real melt's, and the glass has no hydrogen or pores, so a deposited film may be denser or lighter. This composition may crystallise or unmix when it is really melted.", "check_against_measurements": "None of these values has been checked against measurements.", "atoms_in_the_cell": {"Al": 12, "Mg": 19, "O": 45, "Si": 4}, "shows_crystalline_order": false, "formation_energy_ev_per_atom": -2.95, "r2scan_gap_ev": 4.103, "hse06_gap_ev": 5.142, "relaxation": {"converged": true, "steps": 5, "energy_change_ev": -0.045, "largest_force_left_ev_per_angstrom": 0.03}, "structure_from_the_learned_potential": {"cubic_cell_side_angstrom": 9.807, "positions_angstrom": {"Al": [[1.333, 9.731, 0.143], [7.35, 9.457, 5.876], [7.95, 9.501, 1.234], [9.107, 3.207, 7.561], [6.976, 7.214, 9.324], [6.081, 0.619, 3.379], [3.83, 5.771, 2.78], [9.675, 2.792, 4.793], [0.904, 0.148, 4.712], [0.349, 2.88, 0.06], [5.233, 7.114, 5.574], [1.504, 5.56, 1.004]], "Mg": [[3.152, 9.49, 2.668], [8.911, 7.259, 6.035], [5.899, 7.431, 2.492], [0.517, 7.771, 2.374], [8.237, 5.15, 0.983], [7.167, 5.333, 7.337], [3.495, 2.27, 9.048], [7.707, 2.765, 2.677], [1.865, 3.006, 2.884], [1.513, 6.022, 4.719], [4.14, 0.564, 6.207], [4.834, 4.877, 9.669], [0.28, 7.153, 8.747], [6.545, 2.575, 5.822], [1.889, 5.144, 7.655], [2.243, 8.308, 6.812], [7.356, 2.292, 9.31], [3.686, 7.586, 0.078], [0.521, 0.752, 7.365]], "O": [[7.759, 4.987, 2.896], [4.733, 3.059, 0.591], [0.37, 2.557, 6.399], [2.123, 6.178, 2.604], [2.063, 0.336, 6.064], [4.647, 2.868, 5.984], [8.488, 3.162, 0.902], [9.681, 9.328, 1.055], [0.349, 4.361, 4.096], [2.813, 4.926, 5.809], [9.78, 6.403, 0.863], [5.478, 8.175, 8.984], [6.097, 0.695, 5.145], [4.124, 8.27, 6.283], [6.702, 5.47, 9.415], [4.619, 6.299, 1.285], [3.698, 4.098, 8.104], [3.27, 1.636, 2.418], [2.321, 6.205, 9.351], [5.786, 2.31, 2.877], [9.473, 6.807, 4.002], [0.764, 1.676, 3.824], [1.009, 6.755, 6.662], [1.113, 8.932, 8.387], [1.345, 3.835, 1.208], [5.067, 9.158, 2.829], [1.699, 1.628, 9.564], [7.329, 7.823, 1.145], [5.322, 5.508, 6.52], [2.626, 8.894, 0.924], [4.536, 0.799, 8.251], [7.986, 2.76, 4.588], [8.194, 7.124, 8.045], [9.169, 9.519, 5.701], [6.714, 0.535, 0.142], [3.733, 4.035, 2.883], [8.261, 5.332, 5.678], [6.97, 0.106, 7.51], [4.838, 6.548, 3.949], [7.685, 0.544, 2.712], [7.35, 3.347, 7.525], [1.606, 8.771, 3.679], [0.299, 4.261, 8.555], [6.892, 7.804, 5.514], [9.163, 1.805, 8.669]], "Si": [[8.751, 5.327, 4.123], [4.145, 4.307, 6.5], [5.853, 9.752, 8.651], [4.41, 2.734, 2.159]]}}, "structure_relaxed_by_dft": {"cubic_cell_side_angstrom": 9.807, "positions_angstrom": {"Al": [[1.322, 9.736, 0.131], [7.349, 9.455, 5.873], [7.941, 9.5, 1.24], [9.1, 3.216, 7.538], [6.968, 7.202, 9.337], [6.085, 0.608, 3.382], [3.838, 5.77, 2.792], [9.689, 2.788, 4.786], [0.909, 0.148, 4.706], [0.349, 2.886, 0.036], [5.23, 7.123, 5.586], [1.512, 5.562, 1.005]], "Mg": [[3.154, 9.49, 2.654], [8.905, 7.264, 6.021], [5.903, 7.437, 2.498], [0.52, 7.776, 2.382], [8.253, 5.149, 1.0], [7.168, 5.337, 7.342], [3.507, 2.25, 9.075], [7.724, 2.747, 2.679], [1.875, 3.011, 2.874], [1.505, 6.033, 4.731], [4.143, 0.554, 6.201], [4.819, 4.876, 9.674], [0.256, 7.168, 8.744], [6.534, 2.604, 5.778], [1.862, 5.147, 7.656], [2.235, 8.315, 6.814], [7.36, 2.289, 9.289], [3.688, 7.587, 0.097], [0.499, 0.752, 7.348]], "O": [[7.766, 4.976, 2.904], [4.748, 3.058, 0.606], [0.384, 2.576, 6.393], [2.129, 6.173, 2.613], [2.061, 0.348, 6.064], [4.637, 2.891, 5.955], [8.488, 3.15, 0.897], [9.67, 9.35, 1.054], [0.353, 4.36, 4.086], [2.813, 4.95, 5.83], [9.796, 6.413, 0.859], [5.479, 8.17, 8.987], [6.087, 0.69, 5.153], [4.112, 8.277, 6.274], [6.696, 5.458, 9.421], [4.629, 6.3, 1.298], [3.696, 4.074, 8.105], [3.271, 1.633, 2.404], [2.352, 6.193, 9.354], [5.792, 2.301, 2.892], [9.465, 6.81, 4.003], [0.771, 1.674, 3.813], [0.993, 6.764, 6.662], [1.103, 8.941, 8.379], [1.343, 3.838, 1.194], [5.064, 9.159, 2.827], [1.697, 1.634, 9.563], [7.329, 7.821, 1.152], [5.314, 5.524, 6.542], [2.598, 8.881, 0.927], [4.554, 0.798, 8.244], [8.006, 2.724, 4.585], [8.179, 7.106, 8.05], [9.169, 9.512, 5.697], [6.708, 0.537, 0.145], [3.738, 4.031, 2.884], [8.278, 5.318, 5.688], [6.987, 0.077, 7.515], [4.839, 6.555, 3.961], [7.692, 0.528, 2.73], [7.34, 3.347, 7.511], [1.618, 8.77, 3.684], [0.26, 4.28, 8.551], [6.892, 7.804, 5.512], [9.168, 1.814, 8.645]], "Si": [[8.755, 5.329, 4.128], [4.142, 4.317, 6.508], [5.864, 9.742, 8.651], [4.421, 2.73, 2.172]]}}, "run_times": ["a learned potential's quench at 7 K/ps in LAMMPS, 4 melts to a run, 4 runs (397 to 401 atoms): 6,391 to 6,519 s each on 4 vCPUs (AMD EPYC).", "a learned potential's quench of 6 small cells in LAMMPS (80 atoms): 380 s on 4 vCPUs (AMD EPYC).", "r²SCAN relaxation, 6 runs (77 to 82 atoms): 17 to 39 s each on 16 vCPUs (Intel Xeon).", "r²SCAN single point, 6 runs (77 to 82 atoms): 7 to 8 s each on 16 vCPUs (Intel Xeon).", "HSE06 single point, 6 runs (77 to 82 atoms): 17 to 25 s each on 16 vCPUs (Intel Xeon)."]}